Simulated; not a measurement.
{"material": "a (110) superlattice of perovskite SrTiO₃ and BaZrO₃, with 2 and 2 planes of cations in turn, stress-free", "wanted": "its energy against competing phases", "series": ["a (110) superlattice of perovskite SrTiO₃ and another oxide, with 2 and 2 planes of cations in turn, stress-free: that oxide changes", "a (hkl) superlattice of perovskite SrTiO₃ and BaZrO₃, with 2 and 2 planes of cations in turn, stress-free: the layers' plane changes", "a (110) superlattice of perovskite SrTiO₃ and BaZrO₃, stress-free: the number of planes of each changes"], "method": "Plane-wave PAW DFT in VASP 6.6.1 (a patched build, r10), at 0 K and without spin, in a neutral periodic cell, Sr₄Ba₄Ti₄Zr₄O₂₄. It has a cutoff of 600 eV, mostly the GW potentials, a correction for Pulay stress, and 8 k-points, moved a quarter of a step off Γ. The learned potential PET-MAD searched for distortions from 34 shaken starts, and PBEsol relaxed its lowest 3 minima and went on from the lowest. Each functional relaxed the atoms and the lattice itself, and went on downhill wherever a vibration at Γ was unstable, alone or with a strain, whose stiffness was taken from the learned potential. So only distortions with this cell's period were tried. Each other phase has its own search and relaxations, in a cell and on a k-mesh of its own. HSE06's energies are for the r²SCAN+rVV10 structures, as PBEsol's on a fine k-mesh plus the hybrid's change from it on a coarse one.", "definitions": "A formula unit is that of the undoped host, SrTiO₃, with its share of any added or missing atoms. Energies have no zero-point or thermal part, and no surfaces. A cell's framework is the bonds of the cations on Ti's sites, up to 1.3 times each one's mean length. The cell counts as its phase while it keeps most of the ideal framework's bonds, gains few others, and keeps roughly its shape, so it may be tilted, distorted, or rebuilt around a dopant. Coordinations are Hoppe's effective ones. Other compounds of these elements, which weren't tried, may lie lower.", "known_errors": ["These energies have no check against measurements for such oxides.", "No superlattice has a check against measurements.", "In four cases, finer k-meshes moved these energies by up to 1.5 meV per formula unit (6% of that difference), and HSE06's by up to 4 meV (1% of that one).", "The learned potential slightly favours polar forms. Of the first 135 cells that were searched again from another seed, two ended lower, by 1 and 4 meV per formula unit. "], "a_formula_unit_could_split_into": {"perovskite SrTiO₃": 0.5, "perovskite BaZrO₃": 0.5}, "its energy over the compounds into which it could split, in meV per formula unit": {"r²SCAN+rVV10": 145.1, "PBEsol": 121.8, "LDA": 143.4, "HSE06": 126.6, "methods_agree_on_the_sign": "yes"}, "each_phase_in_r²SCAN+rVV10": {"perovskite": {"space_group": "P2", "a_b_c_A": [4.031, 4.037, 4.13], "volume_per_formula_unit_A3": 67.2, "mean_bond_A_and_coordination": {"Sr": [2.79, 10.8], "Ba": [2.893, 11.6], "Ti": [1.934, 5.2], "Zr": [2.082, 6.0]}, "framework's_bonds": {"ideal": 48, "lost": 0, "new": 0}, "largest_shift_from_an_ideal_site_A": 0.3, "HSE06_gap_eV": 3.95}, "perovskite SrTiO₃": {"space_group": "Cc", "a_b_c_A": [3.899, 3.899, 3.894], "volume_per_formula_unit_A3": 59.2, "mean_bond_A_and_coordination": {"Sr": [2.743, 11.7], "Ti": [1.949, 5.9]}, "framework's_bonds": {"ideal": 24, "lost": 0, "new": 0}, "largest_shift_from_an_ideal_site_A": 0.13, "HSE06_gap_eV": 3.49}, "perovskite BaZrO₃": {"space_group": "I4/mcm", "a_b_c_A": [4.192, 4.197, 4.192], "volume_per_formula_unit_A3": 73.77, "mean_bond_A_and_coordination": {"Ba": [2.96, 11.9], "Zr": [2.098, 6.0]}, "framework's_bonds": {"ideal": 24, "lost": 0, "new": 0}, "largest_shift_from_an_ideal_site_A": 0.1, "HSE06_gap_eV": 4.75}}, "run_times": ["a search with the learned potential PET-MAD, 3 runs (20 to 40 atoms): 70 to 446 s each on 16 vCPUs (AMD EPYC, Intel Xeon).", "PBEsol relaxation in VASP, 4 runs (40 atoms): 314 to 1,192 s each on 32 vCPUs (AMD EPYC, Intel Xeon).", "PBEsol forces on displaced atoms in VASP, 7 runs (40 atoms): 1,738 to 3,434 s each on 32 vCPUs (AMD EPYC, Intel Xeon).", "r²SCAN+rVV10 relaxation in VASP, 2 runs (40 atoms): 1,110 to 1,610 s each on 32 vCPUs (AMD EPYC).", "PBEsol permittivity and Born charges by perturbation theory in VASP, 2 runs (40 atoms): 2,124 to 2,394 s each on 32 vCPUs (AMD EPYC).", "r²SCAN+rVV10 forces on displaced atoms in VASP, 7 runs (40 atoms): 932 to 2,141 s each on 32 vCPUs (AMD EPYC, Intel Xeon).", "r²SCAN+rVV10 relaxation under constant forces in VASP, 3 runs (40 atoms): 650 to 1,760 s each on 32 vCPUs (AMD EPYC, Intel Xeon).", "r²SCAN+rVV10 levels on a fine mesh in VASP (40 atoms): 546 s on 32 vCPUs (Intel Xeon).", "PBEsol relaxation under constant forces in VASP (40 atoms): 587 s on 32 vCPUs (AMD EPYC).", "PBEsol levels on a fine mesh in VASP, 2 runs (40 atoms): 356 to 432 s each on 32 vCPUs (AMD EPYC).", "LDA relaxation in VASP (40 atoms): 497 s on 32 vCPUs (Intel Xeon).", "LDA forces on displaced atoms in VASP, 3 runs (40 atoms): 541 to 1,628 s each on 32 vCPUs (AMD EPYC).", "LDA permittivity and Born charges by perturbation theory in VASP (40 atoms): 2,052 s on 32 vCPUs (AMD EPYC).", "LDA relaxation under constant forces in VASP (40 atoms): 515 s on 32 vCPUs (AMD EPYC).", "LDA levels on a fine mesh in VASP (40 atoms): 357 s on 32 vCPUs (AMD EPYC).", "HSE06 single point in VASP, 3 runs (20 to 40 atoms): 317 to 537 s each on 32 vCPUs (AMD EPYC, Intel Xeon).", "dielectric-dependent hybrid single point in VASP (40 atoms): 890 s on 32 vCPUs (AMD EPYC).", "PBEsol relaxation in VASP, 6 runs (20 atoms): 125 to 1,376 s each on 16 vCPUs (AMD EPYC, Intel Xeon).", "PBEsol forces on displaced atoms in VASP, 3 runs (20 atoms): 1,087 to 1,289 s each on 16 vCPUs (AMD EPYC).", "r²SCAN+rVV10 relaxation in VASP, 4 runs (20 atoms): 293 to 1,271 s each on 16 vCPUs (AMD EPYC, Intel Xeon).", "PBEsol permittivity and Born charges by perturbation theory in VASP, 2 runs (20 atoms): 784 to 1,308 s each on 16 vCPUs (AMD EPYC).", "r²SCAN+rVV10 forces on displaced atoms in VASP, 5 runs (20 atoms): 593 to 1,099 s each on 16 vCPUs (AMD EPYC).", "LDA relaxation in VASP, 2 runs (20 atoms): 296 to 856 s each on 16 vCPUs (AMD EPYC).", "LDA forces on displaced atoms in VASP, 3 runs (20 atoms): 135 to 508 s each on 16 vCPUs (AMD EPYC).", "PBEsol levels on a fine mesh in VASP, 2 runs (20 atoms): 147 to 176 s each on 16 vCPUs (AMD EPYC, Intel Xeon)."]}